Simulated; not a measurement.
{"material": "P6/mmm YSi₂(11-20) on P6₃mc CdS(10-10)", "family": "metals on semiconductors and insulators", "design": {"substrate": "CdS", "film": "YSi2 P6/mmm", "fit": 1}, "method": "One abrupt interface between two stoichiometric slabs in vacuum, at 0 K, with the film strained to the substrate. Indices are on the axes of each space group's standard setting. Each crystal was relaxed beforehand in r²SCAN+rVV10 in VASP. The learned potential PET-MAD ranked its faces and endings, and with D3 chose the arrangement, and but for magnetic metals and some other magnets set the film's thinning and inner displacements and each slab's far face, which DFT holds as they are. r²SCAN+rVV10 in our DFT code (PAW, 480 eV, dipole correction) relaxed up to 6 Å on each side of the interface, and the same atoms of each slab alone, for up to three pairs of endings. The values are those of the pair with the highest work of separation less the cost of its two cuts, which is the potential's less what the bare slabs gain in DFT. Band edges are those of the unstrained bulk crystals in HSE06, plus any spin–orbit shift from r²SCAN in VASP, lined up by the atoms' potentials in each slab's middle, and followed to the interface along any field there.", "check_against_measurements": {"summary": "The barriers were compared with published measurements on 249 pairs, whatever face was measured and with a pair's two barriers related by its measured gap, and were 0.45 eV off for electrons and 0.53 for holes (root mean square), with the largest misses on wide gaps. Their differences between two substrates under one metal beat predicting none, though for electrons only narrowly without the gaps of over 5 eV, but those between two metals on one substrate didn't: they were 0.44 eV off against 0.38, though 70% of those measured at 0.2 eV or more had the right sign. The works were compared with those of 62 pairs, mostly from liquid drops on ceramics or glass and then raised by 28% (the median by which the solid metals' calculated surface energies exceed their liquids' measured surface tensions), and were 0.76 J/m² too high on average, most of all on nitrides, SiC and diamond, and their differences were worse than predicting none (1.04 against 0.54 J/m²). The dipole is unchecked. Where two metals' barriers were calculated to differ by 0.65 eV or more, the measured difference was typically a third of that, so a ranking of metals is the calculation's, and may not hold in real contacts. The 25 electron barriers that were calculated at 0.6 eV or less, with 1.5 eV or more for holes, were 0.5 eV too low on average. About a fifth of the library was added after this comparison: most of its magnets, ordered alloys and semimetals, every crystal of over 24 atoms, and those with Pr, Nd or a noble gas. Eleven electron barriers with those metals, seven of them Cr's, were then 0.77 eV off, or 0.43 without Cr on BN, which was 2.2 eV too low. Three more were stopped unfinished.", "properties": {"electron barrier": {"bar": "missed, with an error in a change of substrate of 0.63 eV, against a bar of 0.40 and 1.31 for predicting no change", "least_change_taken_as_resolved": "0.65 eV"}, "hole barrier": {"bar": "missed, with an error in a change of substrate of 0.80 eV, against a bar of 0.40 and 1.71 for predicting no change", "least_change_taken_as_resolved": "0.8 eV"}}, "failed": {"a barrier's change between two metals on one substrate": "an error of 0.44 eV, against a bar of 0.40 and 0.38 for predicting no change", "work of separation": "an error in a change of 1.04 J/m², against a bar of 0.45 and 0.54 for predicting no change"}}, "known_limit": "Against measurements of liquid metals on crystals with a gap, this method's works of separation did worse than predicting no change. They are those of ideal, clean faces, and can be many times the measured ones, above all on diamond, SiC and nitrides.", "warnings": ["Nothing tests how far the two crystals would react in time, or whether this interface could be grown. Other faces, endings or oxygen contents can give very different values."], "caution": "Some of these results are doubtful; see the notes after them.", "substrate": {"formula": "CdS", "space_group": "P6_3mc", "lattice_lengths_A": [4.149, 4.149, 6.761], "face": "(10-10)", "cells_in_the_ending": 1, "outer_planes_before_relaxing": "CdS, CdS at 1.2 Å", "on_the_relaxed_bare_face": "each element's outermost atom lies at a depth of 0.0 Å for S and 0.8 Å for Cd", "hse06_gap_eV": 2.19, "r2scan_rvv10_gap_without_spin_orbit_coupling_eV": 1.59, "spin_orbit_coupling_included": true, "bare_ionisation_energy_eV": 6.74, "bare_electron_affinity_eV": 4.55}, "film": {"formula": "YSi2", "space_group": "P6/mmm", "lattice_lengths_A": [4.067, 4.067, 3.975], "face": "(11-20)", "cells_in_the_ending": 1, "outer_planes_before_relaxing": "YSi₂, YSi₂ at 2.0 Å", "on_the_relaxed_bare_face": "each element's outermost atom lies at a depth of 0.0 Å for Si and 0.2 Å for Y", "note": "The lattice lengths are the unstrained crystal's, and the bare levels the strained film's.", "bare_work_function_eV": 3.78}, "fit": "2 cells of YSi₂(11-20) on 2 of CdS(10-10), with [1-101] along [1-21-3], in 56.1 Å² and 84 atoms; the film is strained by +2.8% and −2.5% in the plane and +0.0% along its normal", "values": {"electron_barrier_eV": 0.16, "hole_barrier_eV": 2.03, "work_of_separation_J_per_m2": 0.88, "shortest_distance_across_A": 2.53, "interface_dipole_eV": -0.93}, "standard_errors": {"electron_barrier_eV": 0.2, "hole_barrier_eV": 0.2, "interface_dipole_eV": 0.2}, "definitions": {"electron_barrier_eV": "The substrate's conduction edge less the Fermi level.", "hole_barrier_eV": "The Fermi level less the substrate's valence edge.", "work_of_separation_J_per_m2": "The energy to part the interface into two relaxed slabs, with the film still strained.", "shortest_distance_across_A": "The shortest distance between an atom of the substrate and one of the film.", "interface_dipole_eV": "How far joining raises the film's levels against the substrate's, from where a common vacuum level puts them.", "standard_errors": "Rough allowances for tied endings, a field in a slab, charge in r²SCAN's bands or a semimetal's gap on the k-mesh. They aren't statistical, and leave out the method's own error."}, "search": ["the learned potential PET-MAD, with D3's dispersion, relaxed 32 placings, and has a work of separation of 1.00 J/m² for this one", "CdS ends, before relaxing and in one cell of its face, in CdS, CdS at 1.2 Å", "YSi₂ ends, before relaxing and in one cell of its face, in YSi₂, YSi₂ at 2.0 Å"], "other_endings": [], "bonding": "shortest distance across 2.53 Å (Si–S, the film's atom first); contacts within 1.17 times their covalent radii and 0.7 Å of both atoms' shortest: Si–Cd 3.6 per nm² at 2.65–2.70 Å, Y–S 1.8 per nm² at 2.69 Å, Y–Cd 1.8 per nm² at 3.37 Å", "structure": {"cell_A": [[4.149, 6.761, 0.0], [-4.149, 6.761, 0.0], [0.0, 0.0, 46.08]], "symbols": "Cd S Cd S Cd S Cd S Cd S Cd S Cd S Cd S Cd S Cd S Cd S Cd S Cd S Cd S Cd S Cd S Cd S Cd S Cd S Cd S Cd S Cd S Cd S Cd S Y Si Si Y Si Si Y Si Si Y Si Si Y Si Si Y Si Si Y Si Si Y Si Si Y Si Si Y Si Si Y Si Si Y Si Si", "substrate_atoms": 48, "positions_from_the_learned_potential_A": [[-2.07, 6.3, 7.88], [2.07, 4.02, 7.13], [0.0, 3.36, 8.37], [0.0, 0.77, 8.52], [0.0, 6.71, 10.94], [0.0, 10.94, 10.84], [2.07, 3.38, 12.06], [-2.07, 7.6, 12.06], [-2.07, 6.76, 14.46], [2.07, 4.22, 14.46], [0.0, 3.38, 15.66], [0.0, 0.84, 15.66], [-0.0, 6.76, 18.05], [-0.0, 10.98, 18.05], [2.07, 3.38, 19.25], [-2.07, 7.6, 19.25], [-2.07, 6.76, 21.65], [2.07, 4.22, 21.65], [0.0, 3.36, 22.77], [-0.0, 0.82, 22.8], [-0.07, 6.8, 25.18], [0.04, 10.94, 25.43], [1.99, 3.47, 26.57], [-2.15, 7.68, 26.33], [2.08, 6.3, 7.88], [-2.07, 4.02, 7.13], [0.0, 10.13, 8.37], [0.0, 7.54, 8.52], [0.0, 13.47, 10.94], [0.0, 4.18, 10.84], [-2.07, 3.38, 12.06], [2.07, 7.6, 12.06], [2.07, 6.76, 14.46], [-2.07, 4.22, 14.46], [0.0, 10.14, 15.66], [0.0, 7.6, 15.66], [-0.0, 0.0, 18.05], [-0.0, 4.22, 18.05], [-2.07, 3.38, 19.25], [2.07, 7.6, 19.25], [2.07, 6.76, 21.65], [-2.07, 4.22, 21.65], [-0.0, 10.19, 22.88], [-0.01, 7.65, 22.82], [0.01, 13.47, 25.13], [0.04, 4.27, 25.14], [-1.91, 3.33, 26.39], [2.08, 7.57, 26.23], [-0.97, 5.95, 38.69], [2.1, 5.37, 38.94], [2.18, 9.91, 38.95], [2.14, 7.64, 36.89], [-1.0, 3.68, 36.87], [1.12, 4.84, 36.87], [-0.97, 5.95, 34.84], [2.15, 5.39, 34.85], [2.13, 9.89, 34.85], [2.16, 7.64, 32.84], [-0.94, 3.71, 32.84], [1.11, 4.81, 32.82], [-0.95, 6.0, 30.79], [2.19, 5.37, 30.82], [2.17, 9.92, 30.83], [2.2, 7.66, 28.9], [-0.93, 3.75, 28.83], [1.18, 4.87, 28.76], [1.1, 2.57, 38.69], [0.02, 8.75, 38.94], [0.1, 13.29, 38.95], [0.07, 11.02, 36.89], [-3.07, 7.06, 36.87], [-0.95, 8.22, 36.87], [1.1, 2.57, 34.84], [0.08, 8.77, 34.85], [0.05, 13.27, 34.85], [0.08, 11.03, 32.87], [-3.04, 7.08, 32.86], [-0.98, 8.2, 32.86], [1.12, 2.53, 30.8], [0.08, 8.8, 30.87], [0.14, 13.28, 30.81], [0.12, 11.06, 28.93], [-3.01, 7.06, 28.62], [-0.86, 8.26, 28.79]], "relaxed_positions_A": [[-2.07, 6.3, 7.88], [2.07, 4.02, 7.13], [0.0, 3.36, 8.37], [0.0, 0.77, 8.52], [0.0, 6.71, 10.94], [0.0, 10.94, 10.84], [2.07, 3.38, 12.06], [-2.07, 7.6, 12.06], [-2.07, 6.76, 14.46], [2.07, 4.22, 14.46], [0.0, 3.38, 15.66], [0.0, 0.84, 15.66], [0.0, 6.76, 18.05], [0.0, 10.98, 18.05], [2.07, 3.38, 19.25], [-2.07, 7.6, 19.25], [-2.07, 6.76, 21.65], [2.07, 4.22, 21.65], [0.0, 3.37, 22.8], [-0.01, 0.84, 22.76], [-0.08, 6.8, 25.18], [0.03, 10.94, 25.45], [2.0, 3.41, 26.65], [-2.2, 7.65, 26.22], [2.08, 6.3, 7.88], [-2.07, 4.02, 7.13], [0.0, 10.13, 8.37], [0.0, 7.54, 8.52], [0.0, 13.47, 10.94], [0.0, 4.18, 10.84], [-2.07, 3.38, 12.06], [2.07, 7.6, 12.06], [2.07, 6.76, 14.46], [-2.07, 4.22, 14.46], [0.0, 10.14, 15.66], [0.0, 7.6, 15.66], [0.0, 0.0, 18.05], [0.0, 4.22, 18.05], [-2.07, 3.38, 19.25], [2.07, 7.6, 19.25], [2.07, 6.76, 21.65], [-2.07, 4.22, 21.65], [-0.0, 10.18, 22.92], [-0.0, 7.65, 22.79], [-0.07, 13.44, 25.1], [0.1, 4.28, 25.15], [-1.88, 3.38, 26.39], [2.06, 7.62, 26.22], [-0.97, 5.95, 38.68], [2.11, 5.37, 38.94], [2.19, 9.91, 38.95], [2.15, 7.64, 36.89], [-0.99, 3.69, 36.87], [1.13, 4.84, 36.86], [-0.96, 5.95, 34.84], [2.16, 5.39, 34.85], [2.13, 9.89, 34.85], [2.17, 7.65, 32.85], [-0.93, 3.71, 32.85], [1.11, 4.83, 32.83], [-0.93, 5.99, 30.85], [2.22, 5.39, 30.82], [2.18, 9.91, 30.83], [2.22, 7.67, 28.91], [-0.94, 3.82, 28.83], [1.2, 4.89, 28.77], [1.11, 2.57, 38.68], [0.03, 8.75, 38.94], [0.11, 13.29, 38.95], [0.07, 11.02, 36.89], [-3.06, 7.07, 36.87], [-0.94, 8.22, 36.86], [1.11, 2.57, 34.84], [0.09, 8.77, 34.85], [0.06, 13.27, 34.85], [0.08, 11.03, 32.88], [-3.02, 7.05, 32.87], [-1.02, 8.23, 32.87], [1.14, 2.57, 30.82], [0.07, 8.81, 30.9], [0.18, 13.3, 30.81], [0.15, 11.07, 28.95], [-2.96, 7.11, 28.58], [-0.82, 8.23, 28.82]], "largest_force_eV_per_A": 0.018}, "notes_on_the_results": {"warnings": ["The Fermi level has reached r²SCAN's own conduction band, whose carriers hold it back, so the barriers are less sure. The edges are read just behind the relaxed atoms."]}, "run_times": ["structure search with the learned potential PET-MAD and D3 (84 atoms): 105 s on 16 vCPUs (AMD EPYC).", "r²SCAN+rVV10 potentials and edges of a bulk crystal in our DFT code (4 atoms): 5 s on 16 vCPUs (Intel Xeon).", "HSE06 band edges of a bulk crystal in our DFT code (4 atoms): 23 s on 16 vCPUs (Intel Xeon).", "r²SCAN+rVV10 relaxation of a slab in our DFT code, 3 runs (36 to 84 atoms): 26 to 331 s each on 16 vCPUs (AMD EPYC, Intel Xeon).", "r²SCAN+rVV10 single point of a slab in our DFT code, 3 runs (36 to 84 atoms): 69 to 298 s each on 16 vCPUs (Intel Xeon)."]}